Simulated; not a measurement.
{"formula": "MgSe2O7", "space_group": "P-1", "property": "infrared spectrum", "method": {"name": "r²SCAN, from the harmonic vibrations at Γ and the Born charges", "program": "dft", "known_error": "In our tests of r²SCAN on 200 measured infrared and Raman lines of 41 crystals, half of the frequencies were within 1.6% and nine in ten within 7%, soft ones worst, but no intensity was compared with a measurement."}, "notes": ["By symmetry, the optical modes are 27Ag, seen in Raman spectra alone; and 30Au, seen in infrared spectra alone.", "Only a few kinds of bond are examined in naming a mode's motion, so it may also stretch others.", "The lines are at their harmonic, transverse frequencies. Stability away from Γ wasn't calculated. Intensities are areas, averaged over directions and for a mole of the formula as it's written. A relative one has the largest as 100, and is null where symmetry forbids the line. Only the main shares of the kinetic energy are given.", "The remaining notes are on the crystal's structure and ground state.", "The gap in r²SCAN is typically 20 to 30% too narrow, by our tests."], "caution": "Some of these results are doubtful; see the notes after them.", "structure": {"cell": {"a": 5.083, "b": 7.371, "c": 8.407, "alpha": 92.03, "beta": 93.56, "gamma": 106.75}, "sites": [["Mg", "1a", 0, 0, 0], ["Mg", "1h", 0.5, 0.5, 0.5], ["Se", "2i", 0.0346, 0.6481, 0.2687], ["Se", "2i", 0.3753, 0.7555, 0.8112], ["O", "2i", 0.1179, 0.8316, 0.1636], ["O", "2i", 0.1318, 0.3302, 0.5775], ["O", "2i", 0.1567, 0.876, 0.8171], ["O", "2i", 0.2, 0.5211, 0.8691], ["O", "2i", 0.2925, 0.5649, 0.3031], ["O", "2i", 0.3801, 0.193, 0.0484], ["O", "2i", 0.4604, 0.7313, 0.6313]], "relaxed_in": "r²SCAN", "starting_structure": "a guess, made by putting other elements into another crystal's structure, and relaxing or resizing it with learned potentials"}, "values": {"infrared_active_lines": 30, "strongest_line_cm-1": 658, "its_intensity_km_per_mol": 591, "total_intensity_km_per_mol": 4255, "highest_polar_longitudinal_frequency_cm-1": 1024, "lines": [{"frequency_cm-1": 52, "symmetry": "Ag", "relative_intensity": null, "raman_active": true, "kinetic_energy": "Se 54%, O 46%", "motion": "shifts Se₂O₇ groups"}, {"frequency_cm-1": 72, "symmetry": "Ag", "relative_intensity": null, "raman_active": true, "kinetic_energy": "O 71%, Se 29%"}, {"frequency_cm-1": 79, "symmetry": "Ag", "relative_intensity": null, "raman_active": true, "kinetic_energy": "O 75%, Se 25%"}, {"frequency_cm-1": 89, "symmetry": "Au", "relative_intensity": 0, "raman_active": false, "kinetic_energy": "O 56%, Se 36%", "motion": "turns Se₂O₇ groups"}, {"frequency_cm-1": 107, "symmetry": "Au", "relative_intensity": 0, "raman_active": false, "kinetic_energy": "O 56%, Se 39%", "motion": "turns Se₂O₇ groups"}, {"frequency_cm-1": 111, "symmetry": "Ag", "relative_intensity": null, "raman_active": true, "kinetic_energy": "Se 57%, O 43%", "motion": "shifts Se₂O₇ groups"}, {"frequency_cm-1": 113, "symmetry": "Ag", "relative_intensity": null, "raman_active": true, "kinetic_energy": "O 57%, Se 43%", "motion": "shifts Se₂O₇ groups"}, {"frequency_cm-1": 136, "symmetry": "Au", "relative_intensity": 0, "raman_active": false, "kinetic_energy": "O 77%, Se 19%", "motion": "bends Se₂O₇ groups"}, {"frequency_cm-1": 142, "symmetry": "Ag", "relative_intensity": null, "raman_active": true, "kinetic_energy": "O 83%, Se 17%", "motion": "bends Se₂O₇ groups"}, {"frequency_cm-1": 148, "symmetry": "Au", "relative_intensity": 3, "raman_active": false, "kinetic_energy": "O 77%, Se 16%", "motion": "bends Se₂O₇ groups"}, {"frequency_cm-1": 163, "symmetry": "Au", "relative_intensity": 6, "raman_active": false, "kinetic_energy": "O 85%", "motion": "turns Se₂O₇ groups"}, {"frequency_cm-1": 167, "symmetry": "Ag", "relative_intensity": null, "raman_active": true, "kinetic_energy": "O 56%, Se 44%"}, {"frequency_cm-1": 175, "symmetry": "Au", "relative_intensity": 1, "raman_active": false, "kinetic_energy": "O 70%, Se 21%", "motion": "bends Se₂O₇ groups"}, {"frequency_cm-1": 176, "symmetry": "Ag", "relative_intensity": null, "raman_active": true, "kinetic_energy": "O 72%, Se 28%"}, {"frequency_cm-1": 205, "symmetry": "Au", "relative_intensity": 2, "raman_active": false, "kinetic_energy": "O 58%, Mg 34%", "motion": "bends Se₂O₇ groups"}, {"frequency_cm-1": 212, "symmetry": "Au", "relative_intensity": 4, "raman_active": false, "kinetic_energy": "O 73%, Mg 16%", "motion": "bends Se₂O₇ groups"}, {"frequency_cm-1": 235, "symmetry": "Ag", "relative_intensity": null, "raman_active": true, "kinetic_energy": "O 91%", "motion": "bends Se₂O₇ groups"}, {"frequency_cm-1": 239, "symmetry": "Au", "relative_intensity": 10, "raman_active": false, "kinetic_energy": "O 50%, Mg 40%"}, {"frequency_cm-1": 242, "symmetry": "Ag", "relative_intensity": null, "raman_active": true, "kinetic_energy": "O 77%, Se 23%", "motion": "bends Se₂O₇ groups"}, {"frequency_cm-1": 257, "symmetry": "Ag", "relative_intensity": null, "raman_active": true, "kinetic_energy": "O 79%, Se 21%", "motion": "bends Se₂O₇ groups"}, {"frequency_cm-1": 259, "symmetry": "Au", "relative_intensity": 37, "raman_active": false, "kinetic_energy": "O 48%, Mg 40%"}, {"frequency_cm-1": 271, "symmetry": "Au", "relative_intensity": 22, "raman_active": false, "kinetic_energy": "Mg 65%, O 32%"}, {"frequency_cm-1": 294, "symmetry": "Au", "relative_intensity": 10, "raman_active": false, "kinetic_energy": "O 52%, Mg 40%", "motion": "bends Se₂O₇ groups"}, {"frequency_cm-1": 302, "symmetry": "Ag", "relative_intensity": null, "raman_active": true, "kinetic_energy": "O 84%, Se 16%", "motion": "bends Se₂O₇ groups"}, {"frequency_cm-1": 316, "symmetry": "Au", "relative_intensity": 11, "raman_active": false, "kinetic_energy": "O 73%, Mg 22%", "motion": "bends Se₂O₇ groups"}, {"frequency_cm-1": 318, "symmetry": "Au", "relative_intensity": 50, "raman_active": false, "kinetic_energy": "O 49%, Mg 39%"}, {"frequency_cm-1": 336, "symmetry": "Au", "relative_intensity": 22, "raman_active": false, "kinetic_energy": "O 81%", "motion": "bends Se₂O₇ groups"}, {"frequency_cm-1": 340, "symmetry": "Ag", "relative_intensity": null, "raman_active": true, "kinetic_energy": "O 90%", "motion": "bends Se₂O₇ groups"}, {"frequency_cm-1": 342, "symmetry": "Ag", "relative_intensity": null, "raman_active": true, "kinetic_energy": "O 89%", "motion": "bends Se₂O₇ groups"}, {"frequency_cm-1": 357, "symmetry": "Ag", "relative_intensity": null, "raman_active": true, "kinetic_energy": "O 79%, Se 21%", "motion": "bends Se₂O₇ groups"}, {"frequency_cm-1": 368, "symmetry": "Ag", "relative_intensity": null, "raman_active": true, "kinetic_energy": "O 83%, Se 17%", "motion": "bends Se₂O₇ groups"}, {"frequency_cm-1": 372, "symmetry": "Au", "relative_intensity": 36, "raman_active": false, "kinetic_energy": "O 47%, Mg 43%", "motion": "stretches Mg–O"}, {"frequency_cm-1": 374, "symmetry": "Au", "relative_intensity": 38, "raman_active": false, "kinetic_energy": "Mg 51%, O 41%", "motion": "stretches Mg–O"}, {"frequency_cm-1": 383, "symmetry": "Au", "relative_intensity": 4, "raman_active": false, "kinetic_energy": "O 55%, Mg 24%, Se 20%", "motion": "bends Se₂O₇ groups"}, {"frequency_cm-1": 391, "symmetry": "Au", "relative_intensity": 2, "raman_active": false, "kinetic_energy": "Mg 43%, O 42%, Se 15%", "motion": "stretches Mg–O"}, {"frequency_cm-1": 412, "symmetry": "Ag", "relative_intensity": null, "raman_active": true, "kinetic_energy": "O 81%, Se 19%", "motion": "bends Se₂O₇ groups"}, {"frequency_cm-1": 420, "symmetry": "Ag", "relative_intensity": null, "raman_active": true, "kinetic_energy": "O 79%, Se 21%", "motion": "bends Se₂O₇ groups"}, {"frequency_cm-1": 439, "symmetry": "Ag", "relative_intensity": null, "raman_active": true, "kinetic_energy": "O 83%, Se 17%", "motion": "bends Se₂O₇ groups"}, {"frequency_cm-1": 441, "symmetry": "Au", "relative_intensity": 12, "raman_active": false, "kinetic_energy": "O 63%, Se 24%", "motion": "bends Se₂O₇ groups"}, {"frequency_cm-1": 445, "symmetry": "Au", "relative_intensity": 9, "raman_active": false, "kinetic_energy": "O 58%, Mg 26%, Se 16%", "motion": "bends Se₂O₇ groups"}, {"frequency_cm-1": 467, "symmetry": "Au", "relative_intensity": 13, "raman_active": false, "kinetic_energy": "O 69%, Mg 21%", "motion": "bends Se₂O₇ groups"}, {"frequency_cm-1": 558, "symmetry": "Au", "relative_intensity": 21, "raman_active": false, "kinetic_energy": "O 77%, Se 20%", "motion": "stretches Se–O symmetrically"}, {"frequency_cm-1": 572, "symmetry": "Ag", "relative_intensity": null, "raman_active": true, "kinetic_energy": "O 80%, Se 20%", "motion": "stretches Se–O symmetrically"}, {"frequency_cm-1": 637, "symmetry": "Ag", "relative_intensity": null, "raman_active": true, "kinetic_energy": "O 93%", "motion": "stretches Se–O antisymmetrically"}, {"frequency_cm-1": 658, "symmetry": "Au", "relative_intensity": 100, "raman_active": false, "kinetic_energy": "O 90%", "motion": "stretches Se–O antisymmetrically"}, {"frequency_cm-1": 909, "symmetry": "Ag", "relative_intensity": null, "raman_active": true, "kinetic_energy": "O 97%", "motion": "stretches Se–O"}, {"frequency_cm-1": 914, "symmetry": "Au", "relative_intensity": 8, "raman_active": false, "kinetic_energy": "O 97%", "motion": "stretches Se–O symmetrically"}, {"frequency_cm-1": 932, "symmetry": "Au", "relative_intensity": 34, "raman_active": false, "kinetic_energy": "O 93%", "motion": "stretches Se–O"}, {"frequency_cm-1": 939, "symmetry": "Ag", "relative_intensity": null, "raman_active": true, "kinetic_energy": "O 90%", "motion": "stretches Se–O"}, {"frequency_cm-1": 946, "symmetry": "Ag", "relative_intensity": null, "raman_active": true, "kinetic_energy": "O 81%, Se 19%", "motion": "stretches Se–O antisymmetrically"}, {"frequency_cm-1": 949, "symmetry": "Ag", "relative_intensity": null, "raman_active": true, "kinetic_energy": "O 82%, Se 18%", "motion": "stretches Se–O antisymmetrically"}, {"frequency_cm-1": 955, "symmetry": "Au", "relative_intensity": 86, "raman_active": false, "kinetic_energy": "O 79%, Se 21%", "motion": "stretches Se–O antisymmetrically"}, {"frequency_cm-1": 960, "symmetry": "Au", "relative_intensity": 41, "raman_active": false, "kinetic_energy": "O 79%, Se 21%", "motion": "stretches Se–O antisymmetrically"}, {"frequency_cm-1": 961, "symmetry": "Ag", "relative_intensity": null, "raman_active": true, "kinetic_energy": "O 80%, Se 20%", "motion": "stretches Se–O antisymmetrically"}, {"frequency_cm-1": 973, "symmetry": "Au", "relative_intensity": 93, "raman_active": false, "kinetic_energy": "O 80%, Se 20%", "motion": "stretches Se–O antisymmetrically"}, {"frequency_cm-1": 978, "symmetry": "Au", "relative_intensity": 42, "raman_active": false, "kinetic_energy": "O 80%, Se 20%", "motion": "stretches Se–O antisymmetrically"}, {"frequency_cm-1": 1018, "symmetry": "Ag", "relative_intensity": null, "raman_active": true, "kinetic_energy": "O 78%, Se 22%", "motion": "stretches Se–O antisymmetrically"}]}, "ground_state": {"method": "r²SCAN", "program": "dft", "energy_above_hull_meV_per_atom": 17, "magnetic_order": "none"}, "notes_on_the_results": {"notes": ["The second strongest line, at 973 cm⁻¹, is 93% as strong as the strongest, so a small error could make them change places.", "The Born charges, as means over directions and each element's atoms, are 2.46 for Mg, 3.30 for Se and −1.29 for O. A line's dipole needn't follow from the mean Born charges, since their principal values run from 1.51 to 2.99 for Mg, from 2.63 to 3.97 for Se and from −2.87 to −0.72 for O."]}, "run_times": {"this_property": ["r²SCAN DFPT Γ-point phonons, permittivity and Born charges with their ground state (20 atoms, 36 k-points, further k-points of its own for the field's response): 45 s on 16 vCPUs (AMD EPYC)."]}}